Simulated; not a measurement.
{"formula": "CmClF2", "space_group": "Cmcm", "property": "magnetic ground state among collinear orders", "method": {"name": "r²SCAN", "program": "dft", "known_error": "On compounds of Ce, Yb and the actinides in our tests, it told rightly whether a magnet has a net moment or is an antiferromagnet in 29 of 41, and gave moments to 30 of 43 that have no magnetic order."}, "notes": ["The moments are spins alone, and a site's is that within a sphere whose radius is about 0.4 of its atom's shortest bond.", "The values with spin–orbit coupling rest on a further run, with no atom moved and the spins started along c. All the others leave it out.", "Nearly all the compounds of Cm from which the hull is built are copies of like elements' compounds, so a missing competing phase is likelier than usual.", "The gap of a halide in r²SCAN is typically 25 to 35% too narrow, by our tests.", "With spin–orbit coupling a gap in r²SCAN is usually too narrow, so it needn't be nearer the real one than the gap without."], "caution": "Some of these results are doubtful; see the notes after them.", "structure": {"cell": {"a": 3.893, "b": 10, "c": 7.082}, "sites": [["Cm", "4c", 0, 0.237, 0.25], ["Cl", "4c", 0, 0.9525, 0.25], ["F", "8f", 0, 0.3213, 0.566]], "relaxed_in": "r²SCAN", "starting_structure": "a guess, made by putting other elements into another crystal's structure, with its cell estimated from like compounds, by learned potentials and a fit to DFT's volumes"}, "values": {"magnetic_order": "ferromagnetic", "kind_of_order_is_decided_in_this_method": false, "net_moment_μB_per_formula_unit": 7.0, "magnetisation_T": 1.18, "site_moments_μB": {"Cm": 6.5}, "with_spin_orbit": {"sizes_of_spin_moments_μB": {"Cm": 6.32}, "net_spin_moment_μB_per_formula_unit": 6.84}, "without_it_on_the_same_k_points": {"sizes_of_spin_moments_μB": {"Cm": 6.5}, "net_spin_moment_μB_per_formula_unit": 7.0}, "list_of_orders": [{"order": "parallel spins", "energy_meV_per_magnetic_atom": 0}, {"order": "spins opposed in none of the Cm–Cm pairs at 3.89 Å, none at 4.05 Å, all at 5.37 Å and all at 5.92 Å", "energy_meV_per_magnetic_atom": 0.1}, {"order": "spins opposed in all of the Cm–Cm pairs at 3.89 Å, half at 4.05 Å, half at 5.37 Å and all at 5.92 Å", "energy_meV_per_magnetic_atom": 0.2}, {"order": "spins opposed in all of the Cm–Cm pairs at 3.89 Å, half at 4.05 Å, half at 5.37 Å and none at 5.92 Å", "energy_meV_per_magnetic_atom": 0.3}]}, "ground_state": {"method": "r²SCAN", "program": "dft", "energy_above_hull_meV_per_atom": 0}, "notes_on_the_results": {"notes": ["By their coarse meshes of k-points, the list's energies can be several meV off.", "The lowest orders that were compared lie within 1 meV per magnetic atom of each other, so in this method the crystal would order only below about 10 K, if at all, unless other pairs of spins couple more strongly.", "The magnetic order is undecided, since the lowest states are too close to rank with confidence. One of them has opposed spins and no net moment, and the values are for another.", "This is the lowest state found from ten collinear starts. The list's distances and energies, per Cm, are from rougher runs with fewer k-points, on the structure relaxed from parallel spins. With the full k-points, and relaxed only where that promised a gain, the best other state lies 0.1 meV per Cm higher. The gap depends on the order: in r²SCAN and on the same k-points, another state, with opposed spins and no net moment, has a gap that is 0.14 eV wider. In the rougher runs, an opposed order at +0.3 meV per Cm has a gap in r²SCAN that is 0.25 eV wider than parallel spins'. The list leaves out further states, from +0.3 up."]}}